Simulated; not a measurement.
{"formula": "Sn7Cl2F12", "space_group": "P-6", "property": "orbital make-up of the electronic states", "method": {"name": "r²SCAN, with Löwdin's projections of the states", "program": "our DFT code", "known_error": "In our tests on 61 crystals, our DFT code and VASP agreed within 0.05 eV on a centre and 1 point on a share nine times in ten, but another choice of orbitals often changes a share by 10 to 60% of itself, and typically moves a centre by 0.1 eV, or by 0.3 for an early metal's d and 0.7 for a metal's p."}, "notes": ["Our DFT code projects the states on free atoms' orbitals, made orthogonal by Löwdin's method, and our own script averages over energy, so counts and shares are approximate.", "A shell's centre is the mean energy of the middle 80% of its filled states, over all its element's atoms, and its marks are the means around their 10% and 90% points. Its count includes its share of the bonds, so a formally empty shell has one too.", "What a shell has below the lowest energy that is counted, as in the 2s bands of N, O and F, is left out, so its count can be short.", "Energies are from the valence-band top, and states are counted down to −12 eV, or −17 for Sn 5s. A shell may have gaps between its marks, so its centre is a mean and needn't be a level. Weight in a distant band can pull a mark far out, and the centre too.", "The shares of the highest filled and the lowest empty state are means over any states that are degenerate with them. Those within 0.3 eV can differ, since a flatter band nearby can outweigh that state.", "The rest of the states lies in shells that aren't named, such as most elements' outer s, or in no orbital, as between the atoms.", "These states are calculated without spin–orbit coupling, which would split Sn 5p.", "The remaining notes are on the crystal's structure and ground state.", "The gap of a halide in r²SCAN is typically 25 to 35% too narrow, by our tests."], "structure": {"cell": {"a": 10.297, "c": 4.003}, "sites": [["Sn", "1a", 0, 0, 0], ["Sn", "3j", 0.4228, 0.1018, 0], ["Sn", "3k", 0.1316, 0.7404, 0.5], ["Cl", "1c", "1/3", "2/3", 0], ["Cl", "1f", "2/3", "1/3", 0.5], ["F", "3j", 0.1176, 0.2906, 0], ["F", "3j", 0.453, 0.4234, 0], ["F", "3k", 0.0265, 0.3905, 0.5], ["F", "3k", 0.1727, 0.1462, 0.5]], "relaxed_in": "r²SCAN", "starting_structure": "a guess, made by putting other elements into another crystal's structure, and relaxing or resizing it with learned potentials"}, "values": {"filled_shells": {"Sn 5s": {"electrons_per_atom": 1.8, "centre_eV": -3.73, "lower_mark_eV": -7.5, "upper_mark_eV": -0.4}, "Sn 5p": {"electrons_per_atom": 0.8, "centre_eV": -4.14, "lower_mark_eV": -5.8, "upper_mark_eV": -1.0}, "Cl 3p": {"electrons_per_atom": 5.5, "centre_eV": -2.02, "lower_mark_eV": -3.7, "upper_mark_eV": -0.5}, "F 2p": {"electrons_per_atom": 5.6, "centre_eV": -4.46, "lower_mark_eV": -6.5, "upper_mark_eV": -2.8}}, "shares_within_0.3_eV_of_the_valence_band_top_percent": {"Sn 5s": 42, "Cl 3p": 27, "F 2p": 25, "Sn 5p": 4, "the rest": 1}, "shares_within_0.3_eV_of_the_conduction_band_bottom_percent": {"Sn 5p": 77, "F 2p": 9, "Sn 5s": 3, "Cl 3p": 1, "the rest": 11}, "shares_of_the_highest_filled_state_percent": {"Sn 5s": 44, "Cl 3p": 29, "F 2p": 24, "Sn 5p": 2, "the rest": 1}, "shares_of_the_lowest_empty_state_percent": {"Sn 5p": 77, "F 2p": 9, "Sn 5s": 2, "the rest": 12}}, "ground_state": {"method": "r²SCAN", "program": "our DFT code", "energy_above_hull_meV_per_atom": 68, "magnetic_order": "none"}, "run_times": {"this_property": ["Our DFT code, r²SCAN single point with density of states (21 atoms, 54 k-points, 686-point k-mesh for the density of states): 75 s on 16 vCPUs (Intel Xeon)."]}}